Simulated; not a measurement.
{"subject": "Diffusion of N as an interstitial along the Σ11 (113)[1-10] symmetric tilt boundary of Al3Sc (L12)", "series": ["Interstitials diffusing along the Σ11 (113)[1-10] symmetric tilt boundary of Al3Sc (L12), in which the moving element changes", "Diffusion of N as an interstitial along grain boundaries of Al3Sc (L12), in which the boundary changes"], "method": "Plane-wave PAW r²SCAN, at a cutoff of 510 eV, with no spin–orbit coupling, zero-point energy, tunnelling or entropy. The periodic cell has 176 sites and one defect, 10.0 Å from its images. Its size is fixed, as are the atoms at its second boundary, 13.8 Å away. The perfect crystal's cell has 108 sites, and meshes that are about as dense. A learned potential proposed the defect's forms and the hops between them, some of several atoms at once, within about 4.5 Å of the boundary. An optimiser of ours then relaxed on r²SCAN's forces the forms that might be lowest, and the forms and saddles of the lowest routes, aiming at 0.03 eV/Å, on 4 k-points and with a Gaussian smearing of 0.25 eV. Those runs had no spin. Hops in which atoms pass from site to site in a ring round the cell, or that take an antisite about half its width from the rest of the defect, were left out. Each relaxed hop was traced from end to end, in steps that move no atom by more than about 1 Å, so a short one may have no points but its ends and its top. No frequencies were calculated. Each energy is a single point on 18 k-points, with a search for lower electronic states, extrapolated from a smearing of 0.15 eV. There the program solves a few k-points and interpolates to the rest, and the search's trials take a coarser mesh. The other methods are such single points on r²SCAN's deciding structures, on 18 k-points, scaled to their own volume of Al3Sc: PBEsol (480 eV, lengths × 0.9961) and RPBE (480 eV, lengths × 1.0128). Lengths, charges and moments are r²SCAN's. A route is a chain of hops that carries N on without end, at least partly along the named direction, and its migration barrier is its highest point over that defect's lowest form. Each migration barrier counts from the lowest state in its own cell, so where the boundary binds the mover it can have a higher one than the crystal and still carry more.", "known_errors": "In random cases without a gap, a second search, twice as hard and on another potential, changed the easiest direction's value by 0.03 eV on average (2% of the mean value), and by over 0.1 eV in 4 of 32, and the other direction's by 0.02 eV on average (1% of the mean value), and by over 0.1 eV in 3 of 32. In tests, mostly of metals' grain boundaries, a new search in a cell of about twice the area changed the easiest direction's value by 0.15 eV on average (8% of the mean value), and by over 0.1 eV in 7 of 12, and the other direction's by 0.13 eV on average (6% of the mean value), and by over 0.1 eV in 3 of 11. One ordered boundary or interface at 0 K isn't a real one, which is more disordered and has many routes.", "lab_check": "Too few measurements could be compared to pass or fail our migration barriers in conducting compounds. The mean error of r²SCAN was 1.56 eV for 3 loosely measured activation energies of guests in films of TiN (205% of their size, with all of ours too high). Such measurements disagree widely, and a film may have open gaps between its grains.", "clean_boundary": {"method": "r²SCAN", "crystal": "L12", "sigma": 11, "disorientation_deg": 50.48, "energy_J_m2": 0.538, "excess_volume_A": 0.29, "work_of_separation_J_m2": 2.57, "roomiest_hole_radius_A": 2.23, "roomiest_hole_radius_in_the_bulk_A": 2.04, "repeat_in_coincidence_cells": 1, "found_by": "A search of 1,468 trials on interatomic potentials, ranked by the learned PET-MAD, varied the grains' slide, the boundary's number of atoms and its repeat, at the crystal's composition. r²SCAN relaxed the lowest candidates, and this is the lowest of those that ended soundly, or the simplest that ties with it."}, "in_the_perfect_crystal": [{"defect": "N as an interstitial", "searched": {"PET-MAD": {"starts": 25, "forms": 2, "paths": 14}, "r²SCAN": {"forms": 2, "paths": 2}}, "forms": [{"form": "A", "N": {"neighbours_A": {"Al": [2.02, 2.02, 2.02, 2.02], "Sc": [2.16, 2.16]}, "next_atom_beyond_those_A": 3.56, "Voronoi_volume_A3": 8.8, "Bader_charge_e": -2.69}, "over_the_lowest_form_eV": {"r²SCAN": 0.0}}, {"form": "B", "N": {"neighbours_A": {"Al": [1.83, 1.83, 1.84], "Sc": [2.06]}, "next_atom_beyond_those_A": 3.17, "Voronoi_volume_A3": 10.4, "Bader_charge_e": -2.44}, "over_the_lowest_form_eV": {"r²SCAN": 0.7}}], "main_hops": [{"hop": 1, "between_forms": ["B", "B"], "atoms_that_move_A": [["N", 1.68]], "N_at_the_top": {"neighbours_A": {"Al": [1.81, 1.81]}, "next_atom_beyond_those_A": 2.07, "Voronoi_volume_A3": 9.7, "Bader_charge_e": -2.6}, "top_over_its_two_ends_eV": {"r²SCAN": [0.22, 0.22]}, "top_over_the_lowest_form_eV": {"r²SCAN": 0.92}}, {"hop": 2, "between_forms": ["A", "B"], "atoms_that_move_A": [["N", 1.89]], "N_at_the_top": {"neighbours_A": {"Al": [1.79, 1.79]}, "next_atom_beyond_those_A": 2.12, "Voronoi_volume_A3": 10.3, "Bader_charge_e": -2.35}, "top_over_its_two_ends_eV": {"r²SCAN": [1.06, 0.36]}, "top_over_the_lowest_form_eV": {"r²SCAN": 1.06}}], "lowest_route_in_any_direction": {"hops_in_a_repeat": 3, "repeat_A": 4.09, "highest_hop": 2, "migration_barrier_eV": {"r²SCAN": 1.06, "PBEsol": 1.1, "RPBE": 0.9}}}], "at_the_boundary": [{"defect": "N as an interstitial", "searched": {"PET-MAD": {"starts": 146, "forms": 56, "paths": 518}, "r²SCAN": {"forms": 25, "paths": 16, "further_tops_looked_at": 16}}, "forms": [{"form": "A", "N": {"height_A": 0.0, "neighbours_A": {"Al": [1.92, 1.92, 2.03], "Sc": [2.17, 2.17]}, "next_atom_beyond_those_A": 2.95, "Voronoi_volume_A3": 10.2, "Bader_charge_e": -2.48}, "over_the_lowest_form_eV": {"r²SCAN": 0.0}}, {"form": "B", "N": {"height_A": 0.0, "neighbours_A": {"Al": [1.92, 1.92, 2.02], "Sc": [2.17, 2.17]}, "next_atom_beyond_those_A": 2.97, "Voronoi_volume_A3": 10.2, "Bader_charge_e": -2.48}, "over_the_lowest_form_eV": {"r²SCAN": 0.04}}, {"form": "C", "N": {"height_A": 0.81, "neighbours_A": {"Al": [1.96, 1.97, 2.01], "Sc": [2.13, 2.23]}, "next_atom_beyond_those_A": 2.75, "Voronoi_volume_A3": 10.1, "Bader_charge_e": -2.48}, "over_the_lowest_form_eV": {"r²SCAN": 0.3}}, {"form": "D", "N": {"height_A": 0.81, "neighbours_A": {"Al": [1.96, 1.97, 2.01], "Sc": [2.12, 2.24]}, "next_atom_beyond_those_A": 2.75, "Voronoi_volume_A3": 10.1, "Bader_charge_e": -2.48}, "over_the_lowest_form_eV": {"r²SCAN": 0.31}}, {"form": "E", "N": {"height_A": 4.45, "neighbours_A": {"Al": [2.01, 2.02, 2.02, 2.04], "Sc": [2.15, 2.15]}, "next_atom_beyond_those_A": 3.55, "Voronoi_volume_A3": 8.8, "Bader_charge_e": -2.68}, "over_the_lowest_form_eV": {"r²SCAN": 0.68}}, {"form": "F", "N": {"height_A": 3.29, "neighbours_A": {"Al": [1.97, 2.0, 2.01, 2.12], "Sc": [2.14, 2.16]}, "next_atom_beyond_those_A": 3.52, "Voronoi_volume_A3": 8.8, "Bader_charge_e": -2.66}, "over_the_lowest_form_eV": {"r²SCAN": 0.69}}, {"form": "G", "N": {"height_A": 1.67, "neighbours_A": {"Al": [1.84, 1.84, 2.0], "Sc": [2.13]}, "next_atom_beyond_those_A": 2.42, "Voronoi_volume_A3": 10.3, "Bader_charge_e": -2.5}, "over_the_lowest_form_eV": {"r²SCAN": 0.79}}, {"form": "H", "N": {"height_A": 3.26, "neighbours_A": {"Al": [1.82, 1.83, 2.0], "Sc": [2.14]}, "next_atom_beyond_those_A": 2.44, "Voronoi_volume_A3": 10.0, "Bader_charge_e": -2.49}, "over_the_lowest_form_eV": {"r²SCAN": 1.16}}, {"form": "I", "N": {"height_A": 4.91, "neighbours_A": {"Al": [1.81, 1.81, 1.98], "Sc": [2.15]}, "next_atom_beyond_those_A": 2.68, "Voronoi_volume_A3": 10.2, "Bader_charge_e": -2.48}, "over_the_lowest_form_eV": {"r²SCAN": 1.42}}, {"form": "J", "N": {"height_A": 4.3, "neighbours_A": {"Al": [1.82, 1.85, 1.86], "Sc": [2.06]}, "next_atom_beyond_those_A": 3.18, "Voronoi_volume_A3": 10.5, "Bader_charge_e": -2.43}, "over_the_lowest_form_eV": {"r²SCAN": 1.44}}], "main_hops": [{"hop": 1, "between_forms": ["D", "C"], "atoms_that_move_A": [["N", 2.46]], "N_at_the_top": {"height_A": 1.02, "neighbours_A": {"Al": [1.83, 1.89], "Sc": [2.06]}, "next_atom_beyond_those_A": 2.41, "Voronoi_volume_A3": 11.5, "Bader_charge_e": -2.31}, "top_over_its_two_ends_eV": {"r²SCAN": [0.56, 0.57]}, "top_over_the_lowest_form_eV": {"r²SCAN": 0.87}}, {"hop": 2, "between_forms": ["G", "D"], "atoms_that_move_A": [["N", 1.54]], "N_at_the_top": {"height_A": 1.47, "neighbours_A": {"Al": [1.82, 1.83], "Sc": [2.08, 2.14]}, "next_atom_beyond_those_A": 2.63, "Voronoi_volume_A3": 10.8, "Bader_charge_e": -2.31}, "top_over_its_two_ends_eV": {"r²SCAN": [0.17, 0.66]}, "top_over_the_lowest_form_eV": {"r²SCAN": 0.97}}, {"hop": 3, "between_forms": ["C", "G"], "atoms_that_move_A": [["N", 2.21]], "N_at_the_top": {"height_A": 1.68, "neighbours_A": {"Al": [1.83, 1.88, 1.88], "Sc": [2.06]}, "next_atom_beyond_those_A": 3.29, "Voronoi_volume_A3": 11.0, "Bader_charge_e": -2.43}, "top_over_its_two_ends_eV": {"r²SCAN": [0.75, 0.25]}, "top_over_the_lowest_form_eV": {"r²SCAN": 1.04}}, {"hop": 4, "between_forms": ["I", "E"], "atoms_that_move_A": [["N", 1.49]], "N_at_the_top": {"height_A": 4.9, "neighbours_A": {"Al": [1.8, 1.8], "Sc": [2.11, 2.24]}, "next_atom_beyond_those_A": 2.67, "Voronoi_volume_A3": 10.4, "Bader_charge_e": -2.32}, "top_over_its_two_ends_eV": {"r²SCAN": [0.15, 0.89]}, "top_over_the_lowest_form_eV": {"r²SCAN": 1.57}}, {"hop": 5, "between_forms": ["J", "I"], "atoms_that_move_A": [["N", 1.87]], "N_at_the_top": {"height_A": 4.54, "neighbours_A": {"Al": [1.82, 1.82]}, "next_atom_beyond_those_A": 2.09, "Voronoi_volume_A3": 9.7}, "top_over_its_two_ends_eV": {"r²SCAN": [0.15, 0.16]}, "top_over_the_lowest_form_eV": {"r²SCAN": 1.58}}, {"hop": 6, "between_forms": ["F", "H"], "atoms_that_move_A": [["N", 2.12]], "N_at_the_top": {"height_A": 3.6, "neighbours_A": {"Al": [1.8, 1.8]}, "next_atom_beyond_those_A": 2.13, "Voronoi_volume_A3": 10.4, "Bader_charge_e": -2.34}, "top_over_its_two_ends_eV": {"r²SCAN": [0.92, 0.44]}, "top_over_the_lowest_form_eV": {"r²SCAN": 1.61}}, {"hop": 7, "between_forms": ["F", "J"], "atoms_that_move_A": [["N", 1.76]], "N_at_the_top": {"height_A": 4.05, "neighbours_A": {"Al": [1.79, 1.79]}, "next_atom_beyond_those_A": 2.1, "Voronoi_volume_A3": 10.4}, "top_over_its_two_ends_eV": {"r²SCAN": [0.95, 0.2]}, "top_over_the_lowest_form_eV": {"r²SCAN": 1.64}}], "lowest_route_along_[1-10]": {"hops_in_a_repeat": 3, "repeat_A": {"[1-10]": 5.78, "[33-2]": 0.0}, "highest_hop": 3, "migration_barrier_eV": {"r²SCAN": 1.04, "PBEsol": 1.08, "RPBE": 0.88}}, "lowest_route_along_[33-2]": {"hops_in_a_repeat": 9, "repeat_A": {"[1-10]": 2.89, "[33-2]": 9.58}, "highest_hop": 7, "migration_barrier_eV": {"r²SCAN": 1.64, "PBEsol": 1.57, "RPBE": 1.4}}}], "result": {"in the perfect crystal": {"migration_barrier_eV": {"r²SCAN": 1.06, "PBEsol": 1.1, "RPBE": 0.9}}, "along [1-10]": {"migration_barrier_eV": {"r²SCAN": 1.04, "PBEsol": 1.08, "RPBE": 0.88}}, "along [33-2]": {"migration_barrier_eV": {"r²SCAN": 1.64, "PBEsol": 1.57, "RPBE": 1.4}}, "segregation_energy_eV_negative_if_bound": {"r²SCAN": -0.69, "PBEsol": -0.56, "RPBE": -0.57}, "easiest_top_over_the_lowest_state_in_the_perfect_crystal_eV": {"r²SCAN": 0.35, "PBEsol": 0.52, "RPBE": 0.31}, "easiest_direction_less_the_perfect_crystal_eV": {"r²SCAN": -0.02, "PBEsol": -0.02, "RPBE": -0.03}, "agreement": "In r²SCAN, PBEsol and RPBE the difference is within 0.05 eV of zero.", "with_the_segregation_energy_counted": {"about": "That difference plus the segregation energy is the change in the activation energy of the flux that this defect carries, while it's dilute and in equilibrium with the perfect crystal. A strongly bound one soon fills its sites, and then gains less. Another defect may carry more.", "easiest_direction_less_the_perfect_crystal_eV": {"r²SCAN": -0.71, "PBEsol": -0.58, "RPBE": -0.6}, "agreement": "The methods agree on the sign. In r²SCAN, PBEsol and RPBE that flux has a lower activation energy along the boundary. They span 0.13 eV, or 18% of the largest."}, "log10_rates": {"about": "The common logarithm of (kT/h) exp(−E/kT), per second, with that migration barrier as E. The prefactor is assumed, and entropies and correlation are left out, so it may be off by a few powers of ten. It's for a defect that is already there.", "at_100_C": {"easiest direction": {"r²SCAN": -1.2, "PBEsol": -1.7, "RPBE": 1.0, "spread": 2.7}, "perfect crystal": {"r²SCAN": -1.4, "PBEsol": -2.0, "RPBE": 0.7, "spread": 2.7}}, "at_400_C": {"easiest direction": {"r²SCAN": 5.4, "PBEsol": 5.1, "RPBE": 6.6, "spread": 1.5}, "perfect crystal": {"r²SCAN": 5.2, "PBEsol": 4.9, "RPBE": 6.4, "spread": 1.5}}}}, "structures": {"of": "N as an interstitial, at the boundary, relaxed in r²SCAN", "cell_A": [[11.5587, 0.0, 0.0], [-2.8897, 9.584, 0.0], [0.0, 0.0, 27.6791]], "boundary_at_z_A": 13.84, "symbols": "Al Al Sc Al Al Al Al Sc Sc Al Al Al Al Al Sc Al Al Al Al Sc Sc Al Al Al Al Al Al Sc Al Sc Al Al Sc Al Al Al Al Al Sc Al Al Sc Al Al Al Al Al Sc Al Al Sc Al Sc Al Al Al Sc Al Al Al Al Al Sc Al Al Al Al Sc Al Al Al Sc Al Sc Al Al Sc Al Al Al Al Al Sc Al Al Sc Al Al Al Al Al Sc Al Al Sc Al Sc Al Al Al Al Al Al Sc Al Sc Al Al Sc Al Al Al Al Al Sc Al Al Sc Al Al Al Al Al Sc Al Al Sc Al Sc Al Al Al Sc Al Al Al Al Al Sc Al Al Al Al Sc Al Al Al Sc Al Sc Al Al Sc Al Al Al Al Al Sc Al Al Sc Al Al Al Al Al Sc Al Al Sc Al Sc Al Al Al N", "lowest_form_A": [[8.64, 9.56, 0.0], [4.34, 4.7, 0.0], [7.22, 4.83, 0.0], [5.81, 9.56, 0.0], [2.9, 2.57, 1.35], [5.77, 2.57, 1.35], [7.22, 7.4, 1.39], [4.34, 7.4, 1.47], [4.34, 7.4, 26.21], [7.22, 7.4, 26.29], [5.77, 2.57, 26.32], [2.9, 2.57, 26.32], [14.42, 9.56, 0.0], [10.11, 4.7, 0.0], [13.0, 4.83, 0.0], [11.59, 9.56, 0.0], [8.68, 2.57, 1.35], [11.55, 2.57, 1.35], [13.0, 7.4, 1.39], [10.11, 7.4, 1.47], [10.11, 7.4, 26.21], [13.0, 7.4, 26.29], [11.55, 2.57, 26.32], [8.68, 2.57, 26.32], [5.79, 5.19, 2.55], [2.88, 5.19, 2.55], [1.44, 0.47, 2.56], [4.33, 0.41, 2.61], [4.33, 3.05, 3.81], [1.44, 3.05, 3.84], [5.78, 7.84, 3.85], [2.89, 7.85, 3.85], [4.34, 5.66, 5.04], [7.23, 5.67, 5.05], [5.78, 0.88, 5.07], [2.88, 0.88, 5.07], [2.89, 3.49, 6.3], [5.78, 3.5, 6.3], [7.22, 8.28, 6.3], [4.33, 8.28, 6.31], [4.33, 1.32, 7.52], [1.44, 1.31, 7.53], [5.78, 6.1, 7.53], [2.89, 6.1, 7.53], [2.89, 8.72, 8.77], [5.78, 8.72, 8.76], [1.45, 3.93, 8.78], [4.34, 3.93, 8.79], [5.77, 1.75, 9.99], [2.88, 1.75, 9.99], [7.23, 6.54, 10.0], [4.33, 6.55, 10.02], [4.33, 9.19, 11.21], [7.22, 9.12, 11.27], [5.8, 4.41, 11.28], [2.88, 4.44, 11.25], [4.3, 2.24, 12.38], [1.43, 2.16, 12.39], [2.9, 7.04, 12.48], [5.78, 7.03, 12.48], [0.01, -0.01, 13.84], [4.37, 4.99, 13.84], [1.49, 4.76, 13.84], [2.81, 0.03, 13.84], [5.77, 7.03, 15.2], [2.9, 7.04, 15.2], [1.43, 2.16, 15.28], [4.29, 2.24, 15.29], [2.88, 4.44, 16.42], [5.8, 4.41, 16.4], [7.22, 9.12, 16.41], [4.33, 9.19, 16.46], [4.33, 6.55, 17.65], [7.23, 6.54, 17.68], [2.88, 1.75, 17.69], [5.77, 1.75, 17.69], [4.34, 3.93, 18.89], [1.45, 3.93, 18.89], [2.88, 8.72, 18.91], [5.78, 8.72, 18.91], [5.78, 6.1, 20.15], [2.89, 6.1, 20.15], [1.44, 1.31, 20.15], [4.33, 1.32, 20.16], [4.33, 8.27, 21.37], [7.22, 8.28, 21.38], [2.89, 3.5, 21.38], [5.78, 3.5, 21.38], [5.78, 0.88, 22.61], [2.89, 0.88, 22.61], [7.22, 5.67, 22.63], [4.34, 5.66, 22.64], [2.89, 7.84, 23.83], [5.78, 7.84, 23.83], [1.44, 3.05, 23.84], [4.33, 3.05, 23.87], [4.33, 0.41, 25.07], [1.44, 0.47, 25.12], [2.88, 5.19, 25.13], [5.79, 5.19, 25.13], [11.57, 5.19, 2.55], [8.66, 5.19, 2.55], [7.22, 0.47, 2.56], [10.11, 0.41, 2.61], [10.11, 3.05, 3.81], [7.22, 3.05, 3.83], [11.56, 7.84, 3.85], [8.67, 7.84, 3.85], [10.12, 5.66, 5.04], [13.0, 5.67, 5.05], [11.56, 0.88, 5.07], [8.66, 0.87, 5.06], [8.67, 3.49, 6.3], [11.56, 3.49, 6.3], [13.0, 8.28, 6.31], [10.11, 8.27, 6.31], [10.11, 1.32, 7.52], [7.22, 1.31, 7.53], [11.56, 6.1, 7.53], [8.67, 6.09, 7.53], [8.66, 8.7, 8.75], [11.56, 8.72, 8.76], [7.23, 3.92, 8.79], [10.12, 3.92, 8.8], [11.54, 1.72, 9.96], [8.66, 1.75, 9.99], [13.0, 6.56, 10.0], [10.11, 6.53, 10.01], [10.09, 9.14, 11.2], [12.98, 9.15, 11.32], [11.58, 4.4, 11.29], [8.67, 4.4, 11.28], [10.12, 2.18, 12.36], [7.22, 2.19, 12.45], [8.68, 7.0, 12.49], [11.54, 6.98, 12.48], [5.83, 0.02, 13.84], [10.13, 4.86, 13.84], [7.23, 4.76, 13.84], [8.63, 0.02, 13.84], [11.54, 6.98, 15.2], [8.68, 7.0, 15.19], [7.22, 2.19, 15.22], [10.11, 2.18, 15.31], [8.67, 4.4, 16.39], [11.59, 4.39, 16.38], [12.98, 9.14, 16.36], [10.09, 9.14, 16.48], [10.11, 6.53, 17.66], [13.0, 6.56, 17.68], [8.66, 1.75, 17.69], [11.54, 1.72, 17.72], [10.12, 3.92, 18.88], [7.22, 3.93, 18.89], [8.66, 8.7, 18.92], [11.56, 8.72, 18.91], [11.56, 6.1, 20.14], [8.67, 6.09, 20.15], [7.22, 1.31, 20.15], [10.11, 1.32, 20.16], [10.11, 8.27, 21.37], [13.0, 8.28, 21.37], [8.67, 3.49, 21.38], [11.56, 3.5, 21.38], [11.56, 0.88, 22.61], [8.66, 0.88, 22.61], [13.0, 5.67, 22.63], [10.12, 5.66, 22.64], [8.67, 7.84, 23.83], [11.56, 7.84, 23.83], [7.22, 3.05, 23.84], [10.11, 3.05, 23.87], [10.11, 0.41, 25.06], [7.22, 0.47, 25.12], [8.66, 5.19, 25.13], [11.57, 5.19, 25.13], [2.7, 2.06, 13.84]], "top_of_the_easiest_route_A": [[8.64, 9.56, 0.0], [4.34, 4.7, 0.0], [7.22, 4.83, 0.0], [5.81, 9.56, 0.0], [2.9, 2.57, 1.35], [5.77, 2.57, 1.35], [7.22, 7.4, 1.39], [4.34, 7.4, 1.47], [4.34, 7.4, 26.21], [7.22, 7.4, 26.29], [5.77, 2.57, 26.32], [2.9, 2.57, 26.32], [14.42, 9.56, 0.0], [10.11, 4.7, 0.0], [13.0, 4.83, 0.0], [11.59, 9.56, 0.0], [8.68, 2.57, 1.35], [11.55, 2.57, 1.35], [13.0, 7.4, 1.39], [10.11, 7.4, 1.47], [10.11, 7.4, 26.21], [13.0, 7.4, 26.29], [11.55, 2.57, 26.32], [8.68, 2.57, 26.32], [5.79, 5.19, 2.55], [2.88, 5.19, 2.55], [1.44, 0.47, 2.55], [4.33, 0.41, 2.61], [4.34, 3.05, 3.8], [1.45, 3.05, 3.83], [5.78, 7.84, 3.84], [2.89, 7.84, 3.85], [4.34, 5.66, 5.03], [7.22, 5.66, 5.04], [5.78, 0.88, 5.06], [2.89, 0.88, 5.06], [2.89, 3.5, 6.3], [5.78, 3.49, 6.3], [7.22, 8.28, 6.29], [4.34, 8.28, 6.3], [4.33, 1.32, 7.52], [1.44, 1.31, 7.52], [5.78, 6.09, 7.52], [2.9, 6.1, 7.51], [2.89, 8.74, 8.75], [5.79, 8.71, 8.76], [1.44, 3.94, 8.76], [4.32, 3.92, 8.81], [5.8, 1.74, 9.96], [2.89, 1.71, 9.96], [7.22, 6.53, 10.0], [4.34, 6.56, 10.0], [4.33, 9.18, 11.21], [7.22, 9.1, 11.27], [5.78, 4.4, 11.28], [2.88, 4.47, 11.25], [4.36, 2.17, 12.35], [1.44, 1.93, 12.69], [2.9, 7.01, 12.47], [5.76, 7.01, 12.48], [0.01, -0.04, 13.87], [4.35, 4.9, 13.86], [1.45, 4.75, 13.93], [2.88, -0.03, 13.87], [5.77, 7.02, 15.19], [2.9, 7.03, 15.21], [1.44, 2.2, 15.4], [4.3, 2.2, 15.3], [2.89, 4.41, 16.45], [5.78, 4.39, 16.4], [7.22, 9.13, 16.41], [4.34, 9.18, 16.46], [4.34, 6.55, 17.67], [7.22, 6.54, 17.68], [2.9, 1.74, 17.72], [5.78, 1.75, 17.69], [4.34, 3.93, 18.9], [1.44, 3.92, 18.91], [2.89, 8.72, 18.92], [5.78, 8.72, 18.92], [5.78, 6.1, 20.15], [2.89, 6.1, 20.16], [1.44, 1.31, 20.16], [4.34, 1.32, 20.17], [4.34, 8.28, 21.37], [7.22, 8.28, 21.38], [2.89, 3.5, 21.39], [5.78, 3.5, 21.38], [5.78, 0.88, 22.62], [2.89, 0.88, 22.62], [7.22, 5.67, 22.64], [4.34, 5.66, 22.65], [2.89, 7.85, 23.83], [5.78, 7.85, 23.83], [1.44, 3.05, 23.85], [4.33, 3.05, 23.88], [4.34, 0.41, 25.07], [1.44, 0.47, 25.13], [2.88, 5.19, 25.13], [5.79, 5.19, 25.13], [11.57, 5.19, 2.55], [8.66, 5.19, 2.55], [7.22, 0.47, 2.55], [10.11, 0.41, 2.61], [10.12, 3.05, 3.8], [7.22, 3.05, 3.83], [11.56, 7.84, 3.85], [8.66, 7.84, 3.85], [10.11, 5.66, 5.03], [13.0, 5.67, 5.04], [11.56, 0.88, 5.06], [8.67, 0.88, 5.06], [8.67, 3.49, 6.3], [11.56, 3.5, 6.3], [13.0, 8.28, 6.29], [10.11, 8.27, 6.3], [10.11, 1.31, 7.52], [7.23, 1.31, 7.51], [11.55, 6.09, 7.51], [8.67, 6.09, 7.52], [8.66, 8.71, 8.76], [11.56, 8.73, 8.74], [7.22, 3.92, 8.78], [10.12, 3.92, 8.8], [11.55, 1.7, 9.96], [8.65, 1.74, 9.96], [13.0, 6.61, 9.93], [10.11, 6.55, 10.0], [10.11, 9.16, 11.22], [13.01, 9.13, 11.26], [11.57, 4.46, 11.25], [8.67, 4.4, 11.28], [10.08, 2.16, 12.35], [7.22, 2.2, 12.44], [8.68, 7.0, 12.48], [11.56, 7.0, 12.47], [5.82, 0.02, 13.84], [10.1, 4.89, 13.86], [7.22, 4.76, 13.84], [8.63, 0.02, 13.84], [11.54, 7.01, 15.22], [8.68, 7.0, 15.2], [7.22, 2.18, 15.22], [10.14, 2.2, 15.3], [8.66, 4.39, 16.4], [11.56, 4.41, 16.45], [13.0, 9.13, 16.41], [10.11, 9.16, 16.49], [10.11, 6.54, 17.68], [13.0, 6.55, 17.7], [8.67, 1.75, 17.69], [11.55, 1.74, 17.72], [10.1, 3.93, 18.91], [7.22, 3.92, 18.9], [8.66, 8.71, 18.93], [11.56, 8.72, 18.93], [11.56, 6.1, 20.16], [8.67, 6.1, 20.16], [7.22, 1.31, 20.15], [10.11, 1.32, 20.17], [10.11, 8.27, 21.38], [13.0, 8.28, 21.38], [8.67, 3.5, 21.39], [11.56, 3.49, 21.39], [11.56, 0.88, 22.62], [8.66, 0.88, 22.62], [13.0, 5.67, 22.64], [10.11, 5.66, 22.65], [8.66, 7.84, 23.83], [11.56, 7.85, 23.83], [7.22, 3.05, 23.85], [10.11, 3.05, 23.88], [10.11, 0.41, 25.07], [7.22, 0.47, 25.13], [8.66, 5.19, 25.13], [11.57, 5.19, 25.13], [1.45, 3.68, 12.16]]}, "run_times": ["search for forms and paths on the learned potential PET-MAD (177 atoms): 9,371 s on 16 vCPUs (AMD EPYC).", "r²SCAN relaxations of forms, paths and saddles in the DFT code, 56 runs (109 to 177 atoms): 179 to 4,017 s each on 8 vCPUs (AMD EPYC, Intel Xeon).", "search for forms and paths on the learned potential PET-MAD, 15 runs (109 to 177 atoms): 4 to 477 s each on 8 vCPUs (AMD EPYC, Intel Xeon).", "r²SCAN single point, with a search for lower electronic states, in the DFT code, 17 runs (177 atoms): 54 to 75 s each on one H100.", "PBEsol stresses of the perfect crystal, for its lattice, in the DFT code (4 atoms): 5 s on 16 vCPUs (AMD EPYC).", "PBEsol single point, with a search for lower electronic states, in the DFT code, 5 runs (177 atoms): 27 to 41 s each on one H100.", "RPBE stresses of the perfect crystal, for its lattice, in the DFT code (4 atoms): 5 s on 16 vCPUs (AMD EPYC).", "RPBE single point, with a search for lower electronic states, in the DFT code, 5 runs (177 atoms): 26 to 34 s each on one H100.", "r²SCAN single point, with a search for lower electronic states, in the DFT code (176 atoms): 2,123 s on 16 vCPUs (Intel Xeon).", "PBEsol single point, with a search for lower electronic states, in the DFT code (176 atoms): 424 s on 16 vCPUs (AMD EPYC).", "RPBE single point, with a search for lower electronic states, in the DFT code (176 atoms): 636 s on 16 vCPUs (Intel Xeon).", "r²SCAN single point, with a search for lower electronic states, in the DFT code, 5 runs (108 to 109 atoms): 318 to 807 s each on 8 vCPUs (AMD EPYC, Intel Xeon).", "PBEsol single point, with a search for lower electronic states, in the DFT code, 3 runs (108 to 109 atoms): 115 to 207 s each on 8 vCPUs (AMD EPYC, Intel Xeon).", "RPBE single point, with a search for lower electronic states, in the DFT code, 3 runs (108 to 109 atoms): 118 to 182 s each on 8 vCPUs (AMD EPYC, Intel Xeon)."]}